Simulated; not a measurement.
{"formula": "Sr10(AsO4)6S", "space_group": "P-3", "property": "Bader charges", "method": {"name": "r²SCAN, with Bader's analysis of the density", "program": "our DFT code", "known_error": "In our tests on over 100 crystals, our DFT code's and VASP's mean charges of an element differed by 0.01 e in the median, and by about 0.3 e at most, in perchlorates, where our DFT code's match a calculation with all the electrons."}, "notes": ["A Bader charge is not an oxidation state: in a salt it's usually smaller, and in an alloy it also counts how the atoms share the space.", "Our own script averages the atoms' charges, and gives any maximum of the density on a bond between two like atoms of a non-metal or metalloid to those atoms.", "The remaining notes are on the crystal's structure and ground state.", "The gap in r²SCAN is typically 20 to 30% too narrow, by our tests."], "structure": {"cell": {"a": 10.109, "c": 7.326}, "sites": [["Sr", "2d", "1/3", "2/3", 0.0154], ["Sr", "2d", "1/3", "2/3", 0.5207], ["Sr", "6g", 0.0123, 0.2559, 0.7566], ["As", "6g", 0.0279, 0.3985, 0.2539], ["O", "6g", 0.0694, 0.3029, 0.4121], ["O", "6g", 0.1065, 0.3866, 0.0557], ["O", "6g", 0.1165, 0.5885, 0.3], ["O", "6g", 0.1637, 0.6799, 0.7584], ["S", "1a", 0, 0, 0]], "relaxed_in": "r²SCAN", "starting_structure": "a guess, made by putting other elements into another crystal's structure, and relaxing or resizing it with learned potentials"}, "values": {"mean_charges_e": {"Sr": 1.66, "As": 2.78, "O": -1.33, "S": -1.52}, "mean_basin_volumes_Å3": {"Sr": 17.4, "As": 7.7, "O": 16.1, "S": 37.0}}, "ground_state": {"method": "r²SCAN", "program": "our DFT code", "energy_above_hull_meV_per_atom": 0, "magnetic_order": "none"}, "run_times": {"this_property": ["Our DFT code, r²SCAN single point with Bader charges (41 atoms, 80 k-points): 25 s on 16 vCPUs (AMD EPYC)."]}}